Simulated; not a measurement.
{"series": "Thermal ALD from Ir(MeCp)(cod) and NH3", "what_changes": "the film or its face", "about": "These values are gathered from the members' own records, and the series may have further members that aren't given here. A pair of members is compared in the methods that have both. The methods disagree on it if two put it in opposite orders, each by more than any stated margin, and it's otherwise too close to tell if one is within that margin. Signs are counted likewise. A percentage is null where the mean size is within the margin. Agreement between methods doesn't show that they're right.", "quantities": [{"quantity": "the lowest temperature at which the film grows, limited or not, in K", "methods_and_checks": ["Our own mean-field simulations of thermal ALD on one face of the film, every 25 °C from 50 to 650 °C, with rate constants from plane-wave DFT: rev-vdW-DF2's structures and vibrations, and each functional's single points. Doses are 10 Pa of the precursor for 2 s and 100 Pa of each co-reactant for 10 s. optB88-vdW is close kin to rev-vdW-DF2, and RPBE has no dispersion, which can give a molecule a false barrier to landing. The model has only the film's own surface and buries free carbon only where a quantity says so, so it can miss the decomposition that ends a real window. It assumes that by-products never return, so that an uphill cycle can run, that a dose of Si or B limits itself, and that just one layer of a compound film can react in a cycle, and mixes freely. It also assumes that H and a co-reactant's own species don't crowd the precursor's, though in DFT's layers they do. Many windows rest on that, so a note gives rev-vdW-DF2's value with shared crowding where it differs. Each cycle has its own list of steps, whose choice can change a carbon-bearing precursor's growth hundreds of times, and decide whether there is any. A full layer can jam, since a step's products need their whole size in it, which can give a false lack of growth. Growth can be very sensitive to those sizes: making one residue 7% smaller cut one cycle's a hundredfold, and giving fragments that differ only in H their own sizes, in place of one, moved some onsets by over 200 K, in several functionals alike. Growth counts as the film's where it's near its composition, the precursor doesn't go on depositing with its residues, and no one foreign solid stays favoured, with over one atom a nm² of its foreign elements on the face, through all the doses (in unlimited growth, the precursor's) of the last cycle, or of most of the last ones where they swing. One usually is after some dose, so a real film may be impure. Growth doesn't count as self-limited where a longer dose of the precursor, or of a co-reactant with Al or Zn, was found to raise the deposit steeply, to several layers. All four functionals put every checked deposition from a halide, a carbonyl or RuO4 too far uphill, by about half of its enthalpy's mean size, so a lack of growth, or etching, may be false even where they agree. This model missed our pass mark against published processes (70% of each outcome right, and temperatures within 50 K, better than guessing their median and 75% in order). So did an earlier version, whose cases guided its changes. It ran at its own doses, on flat faces, and is fitted to no case, but wasn't built blind to any. Growth counted, self-limited or not, at any temperature that the paper tried, unless one foreign solid stayed favoured. The figures are rev-vdW-DF2's. Its new cases are too few for a pass. Of 6 processes that grew the metal, it grew it in 3, but all of those are just old cases with one more dose. In 6 that grew an oxide or a nitride, it grew no metal, but nothing else either. For 7 precursors, its temperatures of decomposition were a mean 219 K from the published ones (42% of the absolute temperature; +162 K with its sign), or 120 K (23%; +40 K) if their carbon can become graphite, against 85 K for guessing their median. Many of the published ones are only upper bounds, and one is disputed. On the old cases, which are no test of the changes, it grew the metal in 19 of the 24 that did (RPBE in 4, and rev-vdW-DF2 in 2 if every adsorbate crowds every other), and wrongly in 3 of the 11 that didn't. It was off by 78 K (16%; +58 K) in 18 lowest reported temperatures of growth, against 47 K for guessing, and by 267 K (50%; +255 K) in 8 of decomposition, or 126 K (24%; +37 K) with graphite, against 86 K. Temperatures outside 50 to 650 °C count as those ends, and without graphite 9 of the 15 precursors didn't decompose below 650 °C. Most of the processes that grew the metal burn the ligands of Ru, Rh or Ir, and none confirms the model's growth from a chloride, or of a silicide or an aluminide. The model also missed our pass mark on published processes for Co, Cu, Ni, Pt, W and four nitrides, with no silicide or aluminide among them. They were listed beforehand, but the model was then changed after runs on closely related cycles, and a few weren't calculated. In rev-vdW-DF2 it grew the metal in 13 of 15 that did (7 if every adsorbate crowds every other, and 4 in RPBE), though two of those were only a Cu precursor's own decomposition. The count stayed at 13 until more of nitrogen's steps were added, which made it 14, but that came after these results had been seen, so the gain is no test. It grew the metal in just 2 of 12 more that had been set aside as poorer tests. It grew a conducting nitride in 2 of 10 that did, and only from 450 °C. Of 28 that gave an oxide, another nitride or nothing, it wrongly grew the conductor in 11 (4 with that crowding), and nothing in 14. With O₂ or O₃ as the only co-reactant, all 12 processes of Co, Cu, Ni and W really gave oxides, but it gave the metal in 7. It was off by a mean 122 K (23% of the absolute temperature; +89 K with its sign) in 11 lowest reported temperatures of growth, most of all on the nitrides, against 79 K for guessing their median. In 11 temperatures of decomposition, many only bounds and none on Cu or Ni, it was off by 264 K (51%; +264 K), or 135 K (26%; +84 K) with graphite, against 66 K. Those figures count as 650 °C the 2 that didn't grow below that, and the 7 that didn't decompose (1 with graphite)."], "members": [{"member": "Ir(100)", "note": "None up to 923 K in RPBE. With shared crowding, none. The cycles already deposit from 623 K in rev-vdW-DF2 (solid C), and only the favouring of that solid keeps this from counting. How much of it would form wasn't calculated. At 400 °C rev-vdW-DF2 favours solid C after Ir(MeCp)(cod), by 0.92 eV an atom. The model keeps such atoms on top, for another dose to remove, so a real film may be less pure, or that solid. The precursor's carbon has no sink in the model's main runs, so any that stays shuts the face, and limits the growth by assumption. A lack of deposition by the precursor alone, or a window's upper end, is therefore no sign that it's stable. In the other limit, if its carbon can also become graphite with no barrier, which may be too easy, the precursor alone first goes on depositing at 325 °C in rev-vdW-DF2. Only bare C atoms and chains become graphite, so any other fragments can jam the face, and delay that by over 100 K. At 350 to 375 °C in rev-vdW-DF2; 350 °C in optB88-vdW the cycles don't settle, but swing, and their mean is given. Such swings need the model's uniform layer, and may not be real.", "rev-vdW-DF2": 648.0, "r²SCAN+rVV10": 673.0, "optB88-vdW": 623.0}, {"member": "Ir(111)", "note": "None up to 923 K in RPBE. The cycles already deposit from 698 K in r²SCAN+rVV10 (solid C), and only the favouring of that solid keeps this from counting. How much of it would form wasn't calculated. At 500 °C, in most or all of the last cycles, rev-vdW-DF2 favours solid C after Ir(MeCp)(cod), by 1.19 eV an atom. The model keeps such atoms on top, for another dose to remove, so a real film may be less pure, or that solid. The precursor's carbon has no sink in the model's main runs, so any that stays shuts the face, and limits the growth by assumption. A lack of deposition by the precursor alone, or a window's upper end, is therefore no sign that it's stable. In the other limit, if its carbon can also become graphite with no barrier, which may be too easy, the precursor alone first goes on depositing at 400 °C in rev-vdW-DF2. Only bare C atoms and chains become graphite, so any other fragments can jam the face, and delay that by over 100 K. At 500 °C in rev-vdW-DF2; 575 °C in r²SCAN+rVV10 the cycles don't settle, but swing, and their mean is given. Such swings need the model's uniform layer, and may not be real.", "rev-vdW-DF2": 773.0, "r²SCAN+rVV10": 848.0, "optB88-vdW": 748.0}, {"member": "Ir(211)", "note": "With shared crowding, 723 K. The cycles already deposit from 648 K in rev-vdW-DF2 (solid C), 673 K in r²SCAN+rVV10 (solid C) and 648 K in optB88-vdW (solid C), and only the favouring of that solid keeps this from counting. How much of it would form wasn't calculated. At 400 °C rev-vdW-DF2 favours solid C after Ir(MeCp)(cod), by 1.05 eV an atom. The model keeps such atoms on top, for another dose to remove, so a real film may be less pure, or that solid. In the model all sites are alike, and each fragment and top has the best place that was found, so on this face every site can act as the step's edge, and the terraces have no paths of their own. As the precursor lands, a ligand already lets go of much of its hold on the metal, so its binding includes that, and its first barriers aren't those of the whole molecule. Whether a search finds such a form is partly chance, and can make similar precursors' binding differ by over 2 eV. The precursor's carbon has no sink in the model's main runs, so any that stays shuts the face, and limits the growth by assumption. A lack of deposition by the precursor alone, or a window's upper end, is therefore no sign that it's stable. In the other limit, if its carbon can also become graphite with no barrier, which may be too easy, the precursor alone first goes on depositing at 375 °C in rev-vdW-DF2. Only bare C atoms and chains become graphite, so any other fragments can jam the face, and delay that by over 100 K. At 325 to 375 °C in rev-vdW-DF2; 375 to 400 °C in r²SCAN+rVV10; 350 to 400 °C in optB88-vdW the cycles don't settle, but swing, and their mean is given. Such swings need the model's uniform layer, and may not be real.", "rev-vdW-DF2": 673.0, "r²SCAN+rVV10": 698.0, "optB88-vdW": 698.0, "RPBE": 523.0}], "agreement": {"margin": 25.0, "all methods but RPBE": {"on_each_member's_sign": {"agree": 3, "disagree": 0}, "on_each_pair's_order": {"agree": 2, "disagree": 0, "too_close_to_tell": 1}}, "all methods": {"on_each_member's_sign": {"agree": 3, "disagree": 0}, "on_each_pair's_order": {"agree": 2, "disagree": 0, "too_close_to_tell": 1}}, "r²SCAN+rVV10 against rev-vdW-DF2": {"on_each_member's_sign": {"agree": 3, "disagree": 0}, "on_each_pair's_order": {"agree": 2, "disagree": 0, "too_close_to_tell": 1}, "mean_difference": 41.7, "mean_absolute_difference_as_percent_of_the_mean_size": 6.0, "mean_absolute_difference_in_changes_between_members_as_percent_of_their_mean_size": 40.0}, "optB88-vdW against rev-vdW-DF2": {"on_each_member's_sign": {"agree": 3, "disagree": 0}, "on_each_pair's_order": {"agree": 2, "disagree": 0, "too_close_to_tell": 1}, "mean_difference": -8.33, "mean_absolute_difference_as_percent_of_the_mean_size": 3.6, "mean_absolute_difference_in_changes_between_members_as_percent_of_their_mean_size": 40.0}}}, {"quantity": "the lowest temperature at which one dose of the precursor by itself leaves a C atom a nm² in broken ligands, in K", "methods_and_checks": ["Our own mean-field simulations of thermal ALD on one face of the film, every 25 °C from 50 to 650 °C, with rate constants from plane-wave DFT: rev-vdW-DF2's structures and vibrations, and each functional's single points. Doses are 10 Pa of the precursor for 2 s and 100 Pa of each co-reactant for 10 s. optB88-vdW is close kin to rev-vdW-DF2, and RPBE has no dispersion, which can give a molecule a false barrier to landing. The model has only the film's own surface and buries free carbon only where a quantity says so, so it can miss the decomposition that ends a real window. It assumes that by-products never return, so that an uphill cycle can run, that a dose of Si or B limits itself, and that just one layer of a compound film can react in a cycle, and mixes freely. It also assumes that H and a co-reactant's own species don't crowd the precursor's, though in DFT's layers they do. Many windows rest on that, so a note gives rev-vdW-DF2's value with shared crowding where it differs. Each cycle has its own list of steps, whose choice can change a carbon-bearing precursor's growth hundreds of times, and decide whether there is any. A full layer can jam, since a step's products need their whole size in it, which can give a false lack of growth. Growth can be very sensitive to those sizes: making one residue 7% smaller cut one cycle's a hundredfold, and giving fragments that differ only in H their own sizes, in place of one, moved some onsets by over 200 K, in several functionals alike. Growth counts as the film's where it's near its composition, the precursor doesn't go on depositing with its residues, and no one foreign solid stays favoured, with over one atom a nm² of its foreign elements on the face, through all the doses (in unlimited growth, the precursor's) of the last cycle, or of most of the last ones where they swing. One usually is after some dose, so a real film may be impure. Growth doesn't count as self-limited where a longer dose of the precursor, or of a co-reactant with Al or Zn, was found to raise the deposit steeply, to several layers. All four functionals put every checked deposition from a halide, a carbonyl or RuO4 too far uphill, by about half of its enthalpy's mean size, so a lack of growth, or etching, may be false even where they agree. This model missed our pass mark against published processes (70% of each outcome right, and temperatures within 50 K, better than guessing their median and 75% in order). So did an earlier version, whose cases guided its changes. It ran at its own doses, on flat faces, and is fitted to no case, but wasn't built blind to any. Growth counted, self-limited or not, at any temperature that the paper tried, unless one foreign solid stayed favoured. The figures are rev-vdW-DF2's. Its new cases are too few for a pass. Of 6 processes that grew the metal, it grew it in 3, but all of those are just old cases with one more dose. In 6 that grew an oxide or a nitride, it grew no metal, but nothing else either. For 7 precursors, its temperatures of decomposition were a mean 219 K from the published ones (42% of the absolute temperature; +162 K with its sign), or 120 K (23%; +40 K) if their carbon can become graphite, against 85 K for guessing their median. Many of the published ones are only upper bounds, and one is disputed. On the old cases, which are no test of the changes, it grew the metal in 19 of the 24 that did (RPBE in 4, and rev-vdW-DF2 in 2 if every adsorbate crowds every other), and wrongly in 3 of the 11 that didn't. It was off by 78 K (16%; +58 K) in 18 lowest reported temperatures of growth, against 47 K for guessing, and by 267 K (50%; +255 K) in 8 of decomposition, or 126 K (24%; +37 K) with graphite, against 86 K. Temperatures outside 50 to 650 °C count as those ends, and without graphite 9 of the 15 precursors didn't decompose below 650 °C. Most of the processes that grew the metal burn the ligands of Ru, Rh or Ir, and none confirms the model's growth from a chloride, or of a silicide or an aluminide. The model also missed our pass mark on published processes for Co, Cu, Ni, Pt, W and four nitrides, with no silicide or aluminide among them. They were listed beforehand, but the model was then changed after runs on closely related cycles, and a few weren't calculated. In rev-vdW-DF2 it grew the metal in 13 of 15 that did (7 if every adsorbate crowds every other, and 4 in RPBE), though two of those were only a Cu precursor's own decomposition. The count stayed at 13 until more of nitrogen's steps were added, which made it 14, but that came after these results had been seen, so the gain is no test. It grew the metal in just 2 of 12 more that had been set aside as poorer tests. It grew a conducting nitride in 2 of 10 that did, and only from 450 °C. Of 28 that gave an oxide, another nitride or nothing, it wrongly grew the conductor in 11 (4 with that crowding), and nothing in 14. With O₂ or O₃ as the only co-reactant, all 12 processes of Co, Cu, Ni and W really gave oxides, but it gave the metal in 7. It was off by a mean 122 K (23% of the absolute temperature; +89 K with its sign) in 11 lowest reported temperatures of growth, most of all on the nitrides, against 79 K for guessing their median. In 11 temperatures of decomposition, many only bounds and none on Cu or Ni, it was off by 264 K (51%; +264 K), or 135 K (26%; +84 K) with graphite, against 66 K. Those figures count as 650 °C the 2 that didn't grow below that, and the 7 that didn't decompose (1 with graphite)."], "members": [{"member": "Ir(100)", "note": "None up to 923 K in RPBE. Perhaps lower in rev-vdW-DF2, r²SCAN+rVV10 and optB88-vdW. The precursor's carbon has no sink in the model's main runs, so any that stays shuts the face, and limits the growth by assumption. A lack of deposition by the precursor alone, or a window's upper end, is therefore no sign that it's stable. In the other limit, if its carbon can also become graphite with no barrier, which may be too easy, the precursor alone first goes on depositing at 325 °C in rev-vdW-DF2. Only bare C atoms and chains become graphite, so any other fragments can jam the face, and delay that by over 100 K.", "rev-vdW-DF2": 323.0, "r²SCAN+rVV10": 323.0, "optB88-vdW": 323.0}, {"member": "Ir(111)", "note": "None up to 923 K in RPBE. Perhaps lower in rev-vdW-DF2, r²SCAN+rVV10 and optB88-vdW. The precursor's carbon has no sink in the model's main runs, so any that stays shuts the face, and limits the growth by assumption. A lack of deposition by the precursor alone, or a window's upper end, is therefore no sign that it's stable. In the other limit, if its carbon can also become graphite with no barrier, which may be too easy, the precursor alone first goes on depositing at 400 °C in rev-vdW-DF2. Only bare C atoms and chains become graphite, so any other fragments can jam the face, and delay that by over 100 K.", "rev-vdW-DF2": 323.0, "r²SCAN+rVV10": 323.0, "optB88-vdW": 323.0}, {"member": "Ir(211)", "note": "Perhaps lower in rev-vdW-DF2, r²SCAN+rVV10, optB88-vdW and RPBE. In the model all sites are alike, and each fragment and top has the best place that was found, so on this face every site can act as the step's edge, and the terraces have no paths of their own. As the precursor lands, a ligand already lets go of much of its hold on the metal, so its binding includes that, and its first barriers aren't those of the whole molecule. Whether a search finds such a form is partly chance, and can make similar precursors' binding differ by over 2 eV. The precursor's carbon has no sink in the model's main runs, so any that stays shuts the face, and limits the growth by assumption. A lack of deposition by the precursor alone, or a window's upper end, is therefore no sign that it's stable. In the other limit, if its carbon can also become graphite with no barrier, which may be too easy, the precursor alone first goes on depositing at 375 °C in rev-vdW-DF2. Only bare C atoms and chains become graphite, so any other fragments can jam the face, and delay that by over 100 K.", "rev-vdW-DF2": 323.0, "r²SCAN+rVV10": 323.0, "optB88-vdW": 323.0, "RPBE": 323.0}], "agreement": {"margin": 25.0, "all methods but RPBE": {"on_each_member's_sign": {"agree": 3, "disagree": 0}, "on_each_pair's_order": {"agree": 0, "disagree": 0, "too_close_to_tell": 3}}, "all methods": {"on_each_member's_sign": {"agree": 3, "disagree": 0}, "on_each_pair's_order": {"agree": 0, "disagree": 0, "too_close_to_tell": 3}}, "r²SCAN+rVV10 against rev-vdW-DF2": {"on_each_member's_sign": {"agree": 3, "disagree": 0}, "on_each_pair's_order": {"agree": 0, "disagree": 0, "too_close_to_tell": 3}, "mean_difference": 0.0, "mean_absolute_difference_as_percent_of_the_mean_size": 0.0, "mean_absolute_difference_in_changes_between_members_as_percent_of_their_mean_size": null}, "optB88-vdW against rev-vdW-DF2": {"on_each_member's_sign": {"agree": 3, "disagree": 0}, "on_each_pair's_order": {"agree": 0, "disagree": 0, "too_close_to_tell": 3}, "mean_difference": 0.0, "mean_absolute_difference_as_percent_of_the_mean_size": 0.0, "mean_absolute_difference_in_changes_between_members_as_percent_of_their_mean_size": null}}}, {"quantity": "the lowest temperature at which the precursor by itself goes on depositing if its carbon can also become graphite with no barrier, in K", "methods_and_checks": ["Our own mean-field simulations of thermal ALD on one face of the film, every 25 °C from 50 to 650 °C, with rate constants from plane-wave DFT: rev-vdW-DF2's structures and vibrations, and each functional's single points. Doses are 10 Pa of the precursor for 2 s and 100 Pa of each co-reactant for 10 s. optB88-vdW is close kin to rev-vdW-DF2, and RPBE has no dispersion, which can give a molecule a false barrier to landing. The model has only the film's own surface and buries free carbon only where a quantity says so, so it can miss the decomposition that ends a real window. It assumes that by-products never return, so that an uphill cycle can run, that a dose of Si or B limits itself, and that just one layer of a compound film can react in a cycle, and mixes freely. It also assumes that H and a co-reactant's own species don't crowd the precursor's, though in DFT's layers they do. Many windows rest on that, so a note gives rev-vdW-DF2's value with shared crowding where it differs. Each cycle has its own list of steps, whose choice can change a carbon-bearing precursor's growth hundreds of times, and decide whether there is any. A full layer can jam, since a step's products need their whole size in it, which can give a false lack of growth. Growth can be very sensitive to those sizes: making one residue 7% smaller cut one cycle's a hundredfold, and giving fragments that differ only in H their own sizes, in place of one, moved some onsets by over 200 K, in several functionals alike. Growth counts as the film's where it's near its composition, the precursor doesn't go on depositing with its residues, and no one foreign solid stays favoured, with over one atom a nm² of its foreign elements on the face, through all the doses (in unlimited growth, the precursor's) of the last cycle, or of most of the last ones where they swing. One usually is after some dose, so a real film may be impure. Growth doesn't count as self-limited where a longer dose of the precursor, or of a co-reactant with Al or Zn, was found to raise the deposit steeply, to several layers. All four functionals put every checked deposition from a halide, a carbonyl or RuO4 too far uphill, by about half of its enthalpy's mean size, so a lack of growth, or etching, may be false even where they agree. This model missed our pass mark against published processes (70% of each outcome right, and temperatures within 50 K, better than guessing their median and 75% in order). So did an earlier version, whose cases guided its changes. It ran at its own doses, on flat faces, and is fitted to no case, but wasn't built blind to any. Growth counted, self-limited or not, at any temperature that the paper tried, unless one foreign solid stayed favoured. The figures are rev-vdW-DF2's. Its new cases are too few for a pass. Of 6 processes that grew the metal, it grew it in 3, but all of those are just old cases with one more dose. In 6 that grew an oxide or a nitride, it grew no metal, but nothing else either. For 7 precursors, its temperatures of decomposition were a mean 219 K from the published ones (42% of the absolute temperature; +162 K with its sign), or 120 K (23%; +40 K) if their carbon can become graphite, against 85 K for guessing their median. Many of the published ones are only upper bounds, and one is disputed. On the old cases, which are no test of the changes, it grew the metal in 19 of the 24 that did (RPBE in 4, and rev-vdW-DF2 in 2 if every adsorbate crowds every other), and wrongly in 3 of the 11 that didn't. It was off by 78 K (16%; +58 K) in 18 lowest reported temperatures of growth, against 47 K for guessing, and by 267 K (50%; +255 K) in 8 of decomposition, or 126 K (24%; +37 K) with graphite, against 86 K. Temperatures outside 50 to 650 °C count as those ends, and without graphite 9 of the 15 precursors didn't decompose below 650 °C. Most of the processes that grew the metal burn the ligands of Ru, Rh or Ir, and none confirms the model's growth from a chloride, or of a silicide or an aluminide. The model also missed our pass mark on published processes for Co, Cu, Ni, Pt, W and four nitrides, with no silicide or aluminide among them. They were listed beforehand, but the model was then changed after runs on closely related cycles, and a few weren't calculated. In rev-vdW-DF2 it grew the metal in 13 of 15 that did (7 if every adsorbate crowds every other, and 4 in RPBE), though two of those were only a Cu precursor's own decomposition. The count stayed at 13 until more of nitrogen's steps were added, which made it 14, but that came after these results had been seen, so the gain is no test. It grew the metal in just 2 of 12 more that had been set aside as poorer tests. It grew a conducting nitride in 2 of 10 that did, and only from 450 °C. Of 28 that gave an oxide, another nitride or nothing, it wrongly grew the conductor in 11 (4 with that crowding), and nothing in 14. With O₂ or O₃ as the only co-reactant, all 12 processes of Co, Cu, Ni and W really gave oxides, but it gave the metal in 7. It was off by a mean 122 K (23% of the absolute temperature; +89 K with its sign) in 11 lowest reported temperatures of growth, most of all on the nitrides, against 79 K for guessing their median. In 11 temperatures of decomposition, many only bounds and none on Cu or Ni, it was off by 264 K (51%; +264 K), or 135 K (26%; +84 K) with graphite, against 66 K. Those figures count as 650 °C the 2 that didn't grow below that, and the 7 that didn't decompose (1 with graphite)."], "members": [{"member": "Ir(100)", "note": "No temperature can be given in RPBE. The precursor's carbon has no sink in the model's main runs, so any that stays shuts the face, and limits the growth by assumption. A lack of deposition by the precursor alone, or a window's upper end, is therefore no sign that it's stable. In the other limit, if its carbon can also become graphite with no barrier, which may be too easy, the precursor alone first goes on depositing at 325 °C in rev-vdW-DF2. Only bare C atoms and chains become graphite, so any other fragments can jam the face, and delay that by over 100 K.", "rev-vdW-DF2": 598.0, "r²SCAN+rVV10": 623.0, "optB88-vdW": 598.0}, {"member": "Ir(111)", "note": "No temperature can be given in RPBE. With shared crowding, 648 K. The precursor's carbon has no sink in the model's main runs, so any that stays shuts the face, and limits the growth by assumption. A lack of deposition by the precursor alone, or a window's upper end, is therefore no sign that it's stable. In the other limit, if its carbon can also become graphite with no barrier, which may be too easy, the precursor alone first goes on depositing at 400 °C in rev-vdW-DF2. Only bare C atoms and chains become graphite, so any other fragments can jam the face, and delay that by over 100 K.", "rev-vdW-DF2": 673.0, "r²SCAN+rVV10": 673.0, "optB88-vdW": 773.0}, {"member": "Ir(211)", "note": "In the model all sites are alike, and each fragment and top has the best place that was found, so on this face every site can act as the step's edge, and the terraces have no paths of their own. As the precursor lands, a ligand already lets go of much of its hold on the metal, so its binding includes that, and its first barriers aren't those of the whole molecule. Whether a search finds such a form is partly chance, and can make similar precursors' binding differ by over 2 eV. The precursor's carbon has no sink in the model's main runs, so any that stays shuts the face, and limits the growth by assumption. A lack of deposition by the precursor alone, or a window's upper end, is therefore no sign that it's stable. In the other limit, if its carbon can also become graphite with no barrier, which may be too easy, the precursor alone first goes on depositing at 375 °C in rev-vdW-DF2. Only bare C atoms and chains become graphite, so any other fragments can jam the face, and delay that by over 100 K.", "rev-vdW-DF2": 648.0, "r²SCAN+rVV10": 673.0, "optB88-vdW": 648.0, "RPBE": 548.0}], "agreement": {"margin": 25.0, "all methods but RPBE": {"on_each_member's_sign": {"agree": 3, "disagree": 0}, "on_each_pair's_order": {"agree": 2, "disagree": 0, "too_close_to_tell": 1}}, "all methods": {"on_each_member's_sign": {"agree": 3, "disagree": 0}, "on_each_pair's_order": {"agree": 2, "disagree": 0, "too_close_to_tell": 1}}, "r²SCAN+rVV10 against rev-vdW-DF2": {"on_each_member's_sign": {"agree": 3, "disagree": 0}, "on_each_pair's_order": {"agree": 2, "disagree": 0, "too_close_to_tell": 1}, "mean_difference": 16.7, "mean_absolute_difference_as_percent_of_the_mean_size": 2.6, "mean_absolute_difference_in_changes_between_members_as_percent_of_their_mean_size": 33.3}, "optB88-vdW against rev-vdW-DF2": {"on_each_member's_sign": {"agree": 3, "disagree": 0}, "on_each_pair's_order": {"agree": 2, "disagree": 0, "too_close_to_tell": 1}, "mean_difference": 33.3, "mean_absolute_difference_as_percent_of_the_mean_size": 5.2, "mean_absolute_difference_in_changes_between_members_as_percent_of_their_mean_size": 133.3}}}, {"quantity": "the width of the film's window of self-limited growth up to 400 °C, in K (25 for each temperature in it)", "methods_and_checks": ["Our own mean-field simulations of thermal ALD on one face of the film, every 25 °C from 50 to 650 °C, with rate constants from plane-wave DFT: rev-vdW-DF2's structures and vibrations, and each functional's single points. Doses are 10 Pa of the precursor for 2 s and 100 Pa of each co-reactant for 10 s. optB88-vdW is close kin to rev-vdW-DF2, and RPBE has no dispersion, which can give a molecule a false barrier to landing. The model has only the film's own surface and buries free carbon only where a quantity says so, so it can miss the decomposition that ends a real window. It assumes that by-products never return, so that an uphill cycle can run, that a dose of Si or B limits itself, and that just one layer of a compound film can react in a cycle, and mixes freely. It also assumes that H and a co-reactant's own species don't crowd the precursor's, though in DFT's layers they do. Many windows rest on that, so a note gives rev-vdW-DF2's value with shared crowding where it differs. Each cycle has its own list of steps, whose choice can change a carbon-bearing precursor's growth hundreds of times, and decide whether there is any. A full layer can jam, since a step's products need their whole size in it, which can give a false lack of growth. Growth can be very sensitive to those sizes: making one residue 7% smaller cut one cycle's a hundredfold, and giving fragments that differ only in H their own sizes, in place of one, moved some onsets by over 200 K, in several functionals alike. Growth counts as the film's where it's near its composition, the precursor doesn't go on depositing with its residues, and no one foreign solid stays favoured, with over one atom a nm² of its foreign elements on the face, through all the doses (in unlimited growth, the precursor's) of the last cycle, or of most of the last ones where they swing. One usually is after some dose, so a real film may be impure. Growth doesn't count as self-limited where a longer dose of the precursor, or of a co-reactant with Al or Zn, was found to raise the deposit steeply, to several layers. All four functionals put every checked deposition from a halide, a carbonyl or RuO4 too far uphill, by about half of its enthalpy's mean size, so a lack of growth, or etching, may be false even where they agree. This model missed our pass mark against published processes (70% of each outcome right, and temperatures within 50 K, better than guessing their median and 75% in order). So did an earlier version, whose cases guided its changes. It ran at its own doses, on flat faces, and is fitted to no case, but wasn't built blind to any. Growth counted, self-limited or not, at any temperature that the paper tried, unless one foreign solid stayed favoured. The figures are rev-vdW-DF2's. Its new cases are too few for a pass. Of 6 processes that grew the metal, it grew it in 3, but all of those are just old cases with one more dose. In 6 that grew an oxide or a nitride, it grew no metal, but nothing else either. For 7 precursors, its temperatures of decomposition were a mean 219 K from the published ones (42% of the absolute temperature; +162 K with its sign), or 120 K (23%; +40 K) if their carbon can become graphite, against 85 K for guessing their median. Many of the published ones are only upper bounds, and one is disputed. On the old cases, which are no test of the changes, it grew the metal in 19 of the 24 that did (RPBE in 4, and rev-vdW-DF2 in 2 if every adsorbate crowds every other), and wrongly in 3 of the 11 that didn't. It was off by 78 K (16%; +58 K) in 18 lowest reported temperatures of growth, against 47 K for guessing, and by 267 K (50%; +255 K) in 8 of decomposition, or 126 K (24%; +37 K) with graphite, against 86 K. Temperatures outside 50 to 650 °C count as those ends, and without graphite 9 of the 15 precursors didn't decompose below 650 °C. Most of the processes that grew the metal burn the ligands of Ru, Rh or Ir, and none confirms the model's growth from a chloride, or of a silicide or an aluminide. The model also missed our pass mark on published processes for Co, Cu, Ni, Pt, W and four nitrides, with no silicide or aluminide among them. They were listed beforehand, but the model was then changed after runs on closely related cycles, and a few weren't calculated. In rev-vdW-DF2 it grew the metal in 13 of 15 that did (7 if every adsorbate crowds every other, and 4 in RPBE), though two of those were only a Cu precursor's own decomposition. The count stayed at 13 until more of nitrogen's steps were added, which made it 14, but that came after these results had been seen, so the gain is no test. It grew the metal in just 2 of 12 more that had been set aside as poorer tests. It grew a conducting nitride in 2 of 10 that did, and only from 450 °C. Of 28 that gave an oxide, another nitride or nothing, it wrongly grew the conductor in 11 (4 with that crowding), and nothing in 14. With O₂ or O₃ as the only co-reactant, all 12 processes of Co, Cu, Ni and W really gave oxides, but it gave the metal in 7. It was off by a mean 122 K (23% of the absolute temperature; +89 K with its sign) in 11 lowest reported temperatures of growth, most of all on the nitrides, against 79 K for guessing their median. In 11 temperatures of decomposition, many only bounds and none on Cu or Ni, it was off by 264 K (51%; +264 K), or 135 K (26%; +84 K) with graphite, against 66 K. Those figures count as 650 °C the 2 that didn't grow below that, and the 7 that didn't decompose (1 with graphite)."], "members": [{"member": "Ir(100)", "note": "With shared crowding, 0 K. The precursor's own deposition leaves 0 K of rev-vdW-DF2's window if its carbon can also become graphite with no barrier. At 400 °C rev-vdW-DF2 favours solid C after Ir(MeCp)(cod), by 0.92 eV an atom. The model keeps such atoms on top, for another dose to remove, so a real film may be less pure, or that solid. The precursor's carbon has no sink in the model's main runs, so any that stays shuts the face, and limits the growth by assumption. A lack of deposition by the precursor alone, or a window's upper end, is therefore no sign that it's stable. In the other limit, if its carbon can also become graphite with no barrier, which may be too easy, the precursor alone first goes on depositing at 325 °C in rev-vdW-DF2. Only bare C atoms and chains become graphite, so any other fragments can jam the face, and delay that by over 100 K. At 350 to 375 °C in rev-vdW-DF2; 350 °C in optB88-vdW the cycles don't settle, but swing, and their mean is given. Such swings need the model's uniform layer, and may not be real.", "rev-vdW-DF2": 50.0, "r²SCAN+rVV10": 25.0, "optB88-vdW": 75.0, "RPBE": 0.0}, {"member": "Ir(111)", "note": "The precursor's carbon has no sink in the model's main runs, so any that stays shuts the face, and limits the growth by assumption. A lack of deposition by the precursor alone, or a window's upper end, is therefore no sign that it's stable. In the other limit, if its carbon can also become graphite with no barrier, which may be too easy, the precursor alone first goes on depositing at 400 °C in rev-vdW-DF2. Only bare C atoms and chains become graphite, so any other fragments can jam the face, and delay that by over 100 K. At 500 °C in rev-vdW-DF2; 575 °C in r²SCAN+rVV10 the cycles don't settle, but swing, and their mean is given. Such swings need the model's uniform layer, and may not be real.", "rev-vdW-DF2": 0.0, "r²SCAN+rVV10": 0.0, "optB88-vdW": 0.0, "RPBE": 0.0}, {"member": "Ir(211)", "note": "With shared crowding, 0 K. The precursor's own deposition leaves 0 K of rev-vdW-DF2's window if its carbon can also become graphite with no barrier. At 400 °C rev-vdW-DF2 favours solid C after Ir(MeCp)(cod), by 1.05 eV an atom. The model keeps such atoms on top, for another dose to remove, so a real film may be less pure, or that solid. In the model all sites are alike, and each fragment and top has the best place that was found, so on this face every site can act as the step's edge, and the terraces have no paths of their own. As the precursor lands, a ligand already lets go of much of its hold on the metal, so its binding includes that, and its first barriers aren't those of the whole molecule. Whether a search finds such a form is partly chance, and can make similar precursors' binding differ by over 2 eV. The precursor's carbon has no sink in the model's main runs, so any that stays shuts the face, and limits the growth by assumption. A lack of deposition by the precursor alone, or a window's upper end, is therefore no sign that it's stable. In the other limit, if its carbon can also become graphite with no barrier, which may be too easy, the precursor alone first goes on depositing at 375 °C in rev-vdW-DF2. Only bare C atoms and chains become graphite, so any other fragments can jam the face, and delay that by over 100 K. At 325 to 375 °C in rev-vdW-DF2; 375 to 400 °C in r²SCAN+rVV10; 350 to 400 °C in optB88-vdW the cycles don't settle, but swing, and their mean is given. Such swings need the model's uniform layer, and may not be real.", "rev-vdW-DF2": 25.0, "r²SCAN+rVV10": 0.0, "optB88-vdW": 0.0, "RPBE": 175.0}], "agreement": {"margin": 25.0, "all methods but RPBE": {"on_each_member's_sign": {"agree": 0, "disagree": 0, "too_close_to_tell": 3}, "on_each_pair's_order": {"agree": 0, "disagree": 0, "too_close_to_tell": 3}}, "all methods": {"on_each_member's_sign": {"agree": 0, "disagree": 0, "too_close_to_tell": 3}, "on_each_pair's_order": {"agree": 0, "disagree": 1, "too_close_to_tell": 2}}, "r²SCAN+rVV10 against rev-vdW-DF2": {"on_each_member's_sign": {"agree": 0, "disagree": 0, "too_close_to_tell": 3}, "on_each_pair's_order": {"agree": 0, "disagree": 0, "too_close_to_tell": 3}, "mean_difference": -16.7, "mean_absolute_difference_as_percent_of_the_mean_size": null, "mean_absolute_difference_in_changes_between_members_as_percent_of_their_mean_size": 50.0}, "optB88-vdW against rev-vdW-DF2": {"on_each_member's_sign": {"agree": 1, "disagree": 0, "too_close_to_tell": 2}, "on_each_pair's_order": {"agree": 1, "disagree": 0, "too_close_to_tell": 2}, "mean_difference": 0.0, "mean_absolute_difference_as_percent_of_the_mean_size": null, "mean_absolute_difference_in_changes_between_members_as_percent_of_their_mean_size": 100.0}, "RPBE against rev-vdW-DF2": {"on_each_member's_sign": {"agree": 0, "disagree": 0, "too_close_to_tell": 3}, "on_each_pair's_order": {"agree": 0, "disagree": 0, "too_close_to_tell": 3}, "mean_difference": 33.3, "mean_absolute_difference_as_percent_of_the_mean_size": null, "mean_absolute_difference_in_changes_between_members_as_percent_of_their_mean_size": 400.0}}}]}